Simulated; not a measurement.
{"formula": "Pd5AgAs", "space_group": "P4/mmm", "property": "orbital make-up of the electronic states", "method": {"name": "r²SCAN, with Löwdin's projections of the states", "program": "our DFT code", "known_error": "In our tests on 61 crystals, our DFT code and VASP agreed within 0.05 eV on a centre and 1 point on a share nine times in ten, but another choice of orbitals often changes a share by 10 to 60% of itself, and typically moves a centre by 0.1 eV, or by 0.3 for an early metal's d and 0.7 for a metal's p."}, "notes": ["Our DFT code projects the states on free atoms' orbitals, made orthogonal by Löwdin's method, and our own script averages over energy, so counts and shares are approximate.", "A shell's centre is the mean energy of the middle 80% of its filled states, over all its element's atoms, and its marks are the means around their 10% and 90% points. Its count includes its share of the bonds, so a formally empty shell has one too.", "Energies are from the Fermi level, and states are counted down to −12 eV, or −17 for As 4s and As 4p. A shell may have gaps between its marks, so its centre is a mean and needn't be a level. Weight in a distant band can pull a mark far out, and the centre too.", "Densities of states are of both spins, and are converged to about 5%, except beside narrow peaks and in dips. Those at the Fermi level are averaged over about 0.1 eV, so beside a steep edge they take in its tail.", "The rest of the states lies in shells that aren't named, such as most elements' outer s, or in no orbital, as between the atoms. Most metals' empty p shells aren't projected on, so their neighbours' counts and shares take in part of that weight."], "structure": {"cell": {"a": 3.998, "c": 6.977}, "sites": [["Pd", "1a", 0, 0, 0], ["Pd", "4i", 0, 0.5, 0.2888], ["Ag", "1c", 0.5, 0.5, 0], ["As", "1b", 0, 0, 0.5]], "relaxed_in": "r²SCAN", "starting_structure": "a guess, made by putting other elements into a structure that a learned potential had relaxed, and scaling its cell"}, "values": {"filled_shells": {"Pd 4d": {"electrons_per_atom": 9.3, "centre_eV": -2.56, "lower_mark_eV": -4.8, "upper_mark_eV": -0.9}, "Ag 4d": {"electrons_per_atom": 9.8, "centre_eV": -4.12, "lower_mark_eV": -5.0, "upper_mark_eV": -1.8}, "As 4s": {"electrons_per_atom": 1.6, "centre_eV": -12.25, "lower_mark_eV": -12.9, "upper_mark_eV": -5.0}, "As 4p": {"electrons_per_atom": 3.3, "centre_eV": -5.09, "lower_mark_eV": -6.3, "upper_mark_eV": -1.3}}, "states_at_the_fermi_level_per_eV_per_atom": 0.38, "mean_states_per_eV_per_atom_in_ranges_from_the_fermi_level": {"−1.5 to 0 eV": 1.37, "−0.3 to 0 eV": 0.49, "0 to 0.3 eV": 0.37, "0 to 1.5 eV": 0.3}, "shares_at_the_fermi_level_percent": {"Pd 4d": 52, "As 4p": 16, "Ag 4d": 5, "As 4s": 3, "the rest": 24}, "states_at_the_fermi_level_per_eV_per_atom_of_its_element": {"Pd 4d": 0.27, "Ag 4d": 0.14, "As 4s": 0.085, "As 4p": 0.41}}, "ground_state": {"method": "r²SCAN", "program": "our DFT code", "energy_above_hull_meV_per_atom": 0, "magnetic_order": "none"}, "notes_on_the_results": {"notes": ["Within 1.5 eV of the Fermi level the density of states, per eV and atom and averaged over about 0.1 eV, is highest (2.52) at −1.30 eV. Within 1.5 eV of the Fermi level it is lowest (0.22) at +1.30 eV."]}, "run_times": {"this_property": ["Our DFT code, r²SCAN single point with density of states (7 atoms, 405 k-points, 2,890-point k-mesh for the density of states): 34 s on 4 vCPUs (AMD EPYC)."]}}